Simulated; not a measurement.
{"material": "R-3m BaGeF₆(01-12) on R-3c AlF₃(10-14)", "family": "junctions of semiconductors and insulators", "design": {"substrate": "AlF3", "film": "BaGeF6", "fit": 1}, "method": "One abrupt interface between two stoichiometric slabs in vacuum, at 0 K, with the film strained to the substrate. Indices are on the axes of each space group's standard setting. Each crystal was relaxed beforehand in r²SCAN+rVV10 in VASP. The learned potential PET-MAD ranked its faces and endings, and with D3 chose the arrangement, and but for magnetic metals and some other magnets set the film's thinning and inner displacements and each slab's far face, which DFT holds as they are. r²SCAN+rVV10 in our DFT code (PAW, 480 eV, dipole correction) relaxed up to 6 Å on each side of the interface, and the same atoms of each slab alone, for up to three pairs of endings. The values are those of the pair with the highest work of separation less the cost of its two cuts, which is the potential's less what the bare slabs gain in DFT. Band edges are those of the unstrained bulk crystals in HSE06, plus any spin–orbit shift from r²SCAN in VASP, lined up by the atoms' potentials in each slab's middle, and followed to the interface along any field there.", "check_against_measurements": {"summary": "The valence offsets were compared with published measurements on 103 pairs, whatever face was measured, and the conduction offsets on 40, many of them derived from measured gaps. They were 0.91 and 0.93 eV off (root mean square). Half of the valence offsets were within 0.38 eV, but 19 missed by over 1 eV, and the worst by 3.9 eV. Sorted afterwards, those with a face that is said to be made neutral by a partly filled plane, or with a warning of a field, did no better than predicting no change, and those with a gap of over 6 eV were about 1.2 eV off. The work and the dipole are unchecked. About a fifth of the library was added after this comparison: most of its magnets, ordered alloys and semimetals, every crystal of over 24 atoms, and those with Pr, Nd or a noble gas.", "properties": {"valence offset": {"bar": "missed, with a mean error in a change of 0.92 eV, against a bar of 0.35 and 1.76 for predicting no change", "least_change_taken_as_resolved": "0.95 eV"}, "conduction offset": {"bar": "missed, with a mean error in a change of 0.70 eV, against a bar of 0.35 and 1.42 for predicting no change", "least_change_taken_as_resolved": "0.95 eV"}}}, "known_limit": "Our DFT code often warns that a k-mesh, which is shifted off Γ, lacks the crystal's symmetry. For 107 bulk crystals with that warning, the HSE06 gaps were within 0.1 eV of VASP's. Its effect on the slabs is untested.", "warnings": ["Nothing tests how far the two crystals would react in time, or whether this interface could be grown. Other faces, endings or oxygen contents can give very different values."], "caution": "Some of these results are doubtful; see the notes after them.", "substrate": {"formula": "AlF3", "space_group": "R-3c", "lattice_lengths_A": [4.795, 4.795, 12.48], "face": "(10-14)", "cells_in_the_ending": 1, "outer_planes_before_relaxing": "F₂, Al₂F₂ at 1.0 Å, F₂ at 2.0 Å, F₂ at 2.5 Å", "on_the_relaxed_bare_face": "each element's outermost atom lies at a depth of 0.0 Å for F and 1.5 Å for Al", "hse06_gap_eV": 10.75, "r2scan_rvv10_gap_without_spin_orbit_coupling_eV": 9.22, "spin_orbit_coupling_included": false, "bare_ionisation_energy_eV": 14.09, "bare_electron_affinity_eV": 3.34}, "film": {"formula": "BaGeF6", "space_group": "R-3m", "lattice_lengths_A": [7.271, 7.271, 7.058], "face": "(01-12)", "cells_in_the_ending": 1, "outer_planes_before_relaxing": "F, F₂ at 1.1 Å, BaGe at 1.6 Å, F₂ at 2.2 Å (the cut goes through a plane of F₂, and leaves it partly filled, with F)", "on_the_relaxed_bare_face": "each element's outermost atom lies at a depth of 0.0 Å for F, 1.5 Å for Ge and 1.7 Å for Ba", "note": "The lattice lengths are the unstrained crystal's, and the bare levels the strained film's.", "hse06_gap_eV": 8.56, "r2scan_rvv10_gap_without_spin_orbit_coupling_eV": 7.0, "spin_orbit_coupling_included": true, "bare_ionisation_energy_eV": 10.6, "bare_electron_affinity_eV": 2.04}, "fit": "1 cell of BaGeF₆(01-12) on 1 of AlF₃(10-14), with [01-1-1] along [1-210], in 33.2 Å² and 112 atoms; the film is strained by −0.4% and −4.8% in the plane and +1.9% along its normal", "values": {"valence_offset_eV": 1.29, "conduction_offset_eV": -0.9, "work_of_separation_J_per_m2": 0.89, "shortest_distance_across_A": 1.86, "interface_dipole_eV": -2.19, "alignment": "straddling (type I), with the lower conduction edge in BaGeF₆ and the higher valence edge in BaGeF₆"}, "standard_errors": {"valence_offset_eV": 0.09, "conduction_offset_eV": 0.09, "interface_dipole_eV": 0.09}, "definitions": {"valence_offset_eV": "The film's valence edge less the substrate's.", "conduction_offset_eV": "The film's conduction edge less the substrate's.", "work_of_separation_J_per_m2": "The energy to part the interface into two relaxed slabs, with the film still strained.", "shortest_distance_across_A": "The shortest distance between an atom of the substrate and one of the film.", "interface_dipole_eV": "How far joining raises the film's levels against the substrate's, from where a common vacuum level puts them.", "standard_errors": "Rough allowances for tied endings, a field in a slab, charge in r²SCAN's bands or a semimetal's gap on the k-mesh. They aren't statistical, and leave out the method's own error."}, "search": ["the learned potential PET-MAD, with D3's dispersion, relaxed 64 placings of 3 pairs of endings, and has a work of separation of 0.85 J/m² for this one", "AlF₃ ends, before relaxing and in one cell of its face, in F₂, Al₂F₂ at 1.0 Å, F₂ at 2.0 Å, F₂ at 2.5 Å", "BaGeF₆ ends, before relaxing and in one cell of its face, in F, F₂ at 1.1 Å, BaGe at 1.6 Å, F₂ at 2.2 Å (the cut goes through a plane of F₂, and leaves it partly filled, with F)"], "other_endings": ["in the same DFT with AlF₃ ending in F, F at 0.5 Å, Al₂F₂ at 1.5 Å, F₂ at 2.5 Å (the cut goes through a plane of F₂, and leaves it partly filled, with F), which ranks 0.00 J/m² behind: valence offset +1.48 eV, conduction offset −0.71 eV, dipole −2.02 eV and work of separation 0.88 J/m², with a bare ionisation energy of 14.10 eV for AlF₃ and F–Al nearest across (its joined cell's furthest atom, of F, moved 1.02 Å; less sure, for a rearranged bare slab)", "in the same DFT with AlF₃ ending in F₂, Al₂F₂ at 1.5 Å, F₂ at 2.5 Å, F₂ at 3.0 Å, which ranks 0.16 J/m² behind: valence offset +1.57 eV, conduction offset −0.62 eV, dipole −1.92 eV and work of separation 0.72 J/m², with a bare ionisation energy of 14.09 eV for AlF₃ and F–Al nearest across (its joined cell's furthest atom, of F, moved 0.86 Å; less sure, for a rearranged bare slab)", "another pair of endings ties with the first, in this ranking or in the potential's alone, so its values could have come first"], "bonding": "shortest distance across 1.86 Å (F–Al, the film's atom first); contacts within 1.17 times their covalent radii and 0.7 Å of both atoms' shortest: F–Al 3.0 per nm² at 1.86 Å, Ba–F 3.0 per nm² at 2.77 Å", "structure": {"cell_A": [[4.795, 0.0, 0.0], [0.0, 6.925, 0.0], [0.0, 0.0, 53.76]], "symbols": "F F Al Al F F F F F F Al Al F F F F F F Al Al F F F F F F Al Al F F F F F F Al Al F F F F F F Al Al F F F F F F Al Al F F F F F F Al Al F F F F F F F Ba Ge F F F F F F Ba Ge F F F F F F Ba Ge F F F F F F Ba Ge F F F F F F Ba Ge F F F F F F Ba Ge F F F", "substrate_atoms": 64, "positions_from_the_learned_potential_A": [[3.12, 4.71, 7.06], [1.64, 1.26, 7.08], [2.35, 1.04, 8.55], [2.44, 4.5, 8.55], [2.9, 2.76, 8.65], [1.91, 6.22, 8.65], [0.92, 4.08, 9.41], [3.87, 0.62, 9.41], [1.4, 1.33, 10.02], [3.39, 4.8, 10.01], [0.02, 4.33, 10.97], [4.77, 0.87, 10.98], [0.5, 6.07, 11.0], [4.29, 2.61, 11.0], [3.32, 0.45, 11.94], [1.47, 3.91, 11.94], [3.86, 4.59, 12.49], [0.93, 1.13, 12.49], [2.4, 0.71, 13.47], [2.4, 4.18, 13.47], [2.88, 2.44, 13.47], [1.91, 5.91, 13.47], [0.96, 3.77, 14.46], [3.84, 0.31, 14.46], [1.44, 0.98, 14.97], [3.35, 4.44, 14.97], [4.8, 4.03, 15.96], [4.8, 0.57, 15.96], [0.48, 5.76, 15.96], [4.31, 2.3, 15.96], [3.35, 0.16, 16.96], [1.44, 3.63, 16.96], [3.84, 4.3, 17.46], [0.96, 0.83, 17.46], [2.4, 0.43, 18.46], [2.4, 3.89, 18.46], [2.88, 2.16, 18.46], [1.91, 5.62, 18.46], [0.96, 3.48, 19.45], [3.84, 0.02, 19.45], [1.44, 0.69, 19.96], [3.35, 4.15, 19.96], [4.8, 3.75, 20.95], [4.8, 0.29, 20.95], [0.48, 5.48, 20.95], [4.31, 2.02, 20.95], [3.32, 6.8, 21.91], [1.46, 3.34, 21.94], [3.88, 4.01, 22.49], [0.96, 0.55, 22.46], [2.39, 0.13, 23.47], [2.42, 3.59, 23.44], [2.91, 1.87, 23.44], [1.91, 5.3, 23.45], [1.01, 3.09, 24.45], [3.91, 6.65, 24.31], [1.43, 0.39, 24.97], [3.3, 3.85, 25.03], [0.01, 3.43, 25.85], [4.72, 6.84, 25.94], [0.57, 5.12, 25.82], [4.28, 1.72, 25.9], [3.29, 6.29, 26.68], [0.43, 3.33, 27.5], [0.48, 3.38, 46.7], [2.57, 2.37, 45.66], [2.25, 5.06, 45.84], [3.8, 0.15, 44.95], [1.36, 3.62, 45.21], [0.06, 4.74, 44.56], [0.37, 2.3, 44.37], [1.38, 6.91, 43.52], [2.15, 3.83, 43.58], [3.4, 5.95, 42.44], [3.12, 1.46, 42.54], [4.54, 3.62, 41.98], [2.12, 0.14, 41.87], [0.87, 1.31, 41.32], [1.06, 5.79, 41.23], [2.1, 3.6, 40.41], [2.89, 0.21, 40.24], [4.03, 2.45, 39.34], [3.98, 4.86, 39.38], [0.43, 0.18, 38.76], [2.83, 3.64, 38.76], [1.63, 4.83, 38.17], [1.68, 2.41, 38.14], [2.78, 0.14, 37.27], [3.56, 3.67, 37.11], [4.71, 5.91, 36.21], [4.66, 1.4, 36.24], [1.11, 3.64, 35.62], [3.51, 0.17, 35.62], [2.31, 1.37, 35.04], [2.36, 5.88, 35.01], [3.46, 3.6, 34.14], [4.24, 0.21, 33.97], [0.64, 2.48, 33.06], [0.5, 4.93, 33.16], [1.85, 0.19, 32.46], [4.22, 3.67, 32.5], [2.96, 4.8, 31.91], [3.18, 2.37, 31.81], [4.32, 0.02, 31.0], [0.2, 3.81, 30.88], [1.6, 6.13, 29.79], [1.08, 1.56, 29.82], [2.48, 3.66, 29.34], [0.12, 0.14, 29.3], [3.6, 1.21, 28.82], [4.19, 5.52, 28.9], [0.79, 0.24, 27.55]], "relaxed_positions_A": [[3.12, 4.71, 7.06], [1.64, 1.26, 7.08], [2.35, 1.04, 8.55], [2.44, 4.5, 8.55], [2.9, 2.76, 8.65], [1.91, 6.22, 8.65], [0.92, 4.08, 9.41], [3.87, 0.62, 9.41], [1.4, 1.33, 10.02], [3.39, 4.8, 10.01], [0.02, 4.33, 10.97], [4.77, 0.87, 10.98], [0.5, 6.07, 11.0], [4.29, 2.61, 11.0], [3.32, 0.45, 11.94], [1.47, 3.91, 11.94], [3.86, 4.59, 12.49], [0.93, 1.13, 12.49], [2.4, 0.71, 13.47], [2.4, 4.18, 13.47], [2.88, 2.44, 13.47], [1.91, 5.91, 13.47], [0.96, 3.77, 14.46], [3.84, 0.31, 14.46], [1.44, 0.98, 14.97], [3.35, 4.44, 14.97], [4.8, 4.03, 15.96], [4.8, 0.57, 15.96], [0.48, 5.76, 15.96], [4.31, 2.3, 15.96], [3.35, 0.16, 16.96], [1.44, 3.63, 16.96], [3.84, 4.3, 17.46], [0.96, 0.83, 17.46], [2.4, 0.43, 18.46], [2.4, 3.89, 18.46], [2.88, 2.16, 18.46], [1.91, 5.62, 18.46], [0.96, 3.48, 19.45], [3.84, 0.02, 19.45], [1.44, 0.69, 19.96], [3.35, 4.15, 19.96], [4.8, 3.75, 20.95], [4.8, 0.29, 20.95], [0.48, 5.48, 20.95], [4.31, 2.02, 20.95], [3.32, 6.81, 21.91], [1.45, 3.33, 21.94], [3.87, 4.01, 22.49], [0.96, 0.55, 22.46], [2.39, 0.13, 23.46], [2.41, 3.59, 23.43], [2.9, 1.87, 23.44], [1.91, 5.3, 23.45], [1.0, 3.1, 24.45], [3.9, 6.65, 24.31], [1.43, 0.39, 24.97], [3.29, 3.85, 25.04], [0.01, 3.43, 25.84], [4.71, 6.85, 25.93], [0.56, 5.12, 25.82], [4.28, 1.72, 25.89], [3.29, 6.31, 26.68], [0.42, 3.33, 27.49], [0.5, 3.38, 46.65], [2.58, 2.36, 45.61], [2.26, 5.05, 45.79], [3.81, 0.15, 44.9], [1.37, 3.61, 45.16], [0.07, 4.74, 44.51], [0.38, 2.29, 44.32], [1.4, 6.91, 43.47], [2.16, 3.82, 43.54], [3.41, 5.95, 42.39], [3.14, 1.46, 42.49], [4.56, 3.62, 41.93], [2.13, 0.14, 41.82], [0.89, 1.3, 41.27], [1.07, 5.79, 41.19], [2.11, 3.6, 40.36], [2.9, 0.2, 40.2], [4.05, 2.44, 39.3], [3.99, 4.86, 39.33], [0.45, 0.17, 38.71], [2.84, 3.63, 38.71], [1.65, 4.83, 38.12], [1.69, 2.41, 38.09], [2.79, 0.14, 37.22], [3.58, 3.67, 37.06], [4.72, 5.91, 36.16], [4.67, 1.4, 36.19], [1.13, 3.63, 35.57], [3.52, 0.17, 35.57], [2.33, 1.36, 34.99], [2.37, 5.87, 34.96], [3.47, 3.6, 34.09], [4.26, 0.2, 33.92], [0.65, 2.47, 33.03], [0.52, 4.93, 33.12], [1.87, 0.19, 32.42], [4.24, 3.66, 32.46], [2.99, 4.8, 31.87], [3.19, 2.37, 31.77], [4.34, 0.02, 30.99], [0.23, 3.8, 30.85], [1.62, 6.12, 29.78], [1.1, 1.55, 29.81], [2.49, 3.66, 29.31], [0.14, 0.13, 29.29], [3.61, 1.2, 28.83], [4.2, 5.51, 28.9], [0.79, 0.24, 27.54]], "largest_force_eV_per_A": 0.077}, "notes_on_the_results": {"warnings": ["In the slab of BaGeF₆, the elements' potentials have shifted from the bulk's by amounts that differ by 0.27 eV, and their mean places its edges.", "BaGeF₆'s bare levels, and so the dipole, are those of its partly filled plane, and may be far from a real surface's. So may the line-up, where the crystals hardly bond."]}, "run_times": ["structure search with the learned potential PET-MAD and D3 (112 atoms): 452 s on 16 vCPUs (Intel Xeon).", "r²SCAN+rVV10 potentials and edges of a bulk crystal in our DFT code, 2 runs (8 atoms): 5 to 9 s each on 16 vCPUs (AMD EPYC).", "HSE06 band edges of a bulk crystal in our DFT code, 2 runs (8 atoms): 10 s each on 16 vCPUs (Intel Xeon).", "r²SCAN+rVV10 relaxation of a slab in our DFT code, 7 runs (48 to 112 atoms): 57 to 302 s each on 16 vCPUs (AMD EPYC, Intel Xeon).", "r²SCAN+rVV10 single point of a slab in our DFT code, 7 runs (48 to 112 atoms): 35 to 275 s each on 16 vCPUs (AMD EPYC, Intel Xeon)."]}